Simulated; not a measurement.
{"formula": "Li4Gd3Pb4", "space_group": "Immm", "property": "plasma frequency and Fermi velocity", "method": {"name": "r²SCAN", "program": "The DFT code and BoltzTraP2 26.3.1", "known_error": "In our tests on 28 metals, its plasma frequencies missed the measured ones by 13% in the median and were mostly too high, most of all in the magnets Fe and FeSn, at 1.7 and 2.6 times the measured."}, "notes": ["BoltzTraP2 interpolated the bands from 1300 irreducible k-points. The sums over the Fermi surface are at 300 K, without spin–orbit coupling. The plasma frequency is Drude's, unscreened. All electrons are taken to have one mean free path λ, which isn't calculated. Correlations that make electrons heavier are left out.", "These are the figures of the magnetic order that is given, and can change much with that order.", "The remaining notes are on the crystal's structure and ground state.", "r²SCAN can choose the wrong magnetic order in a metal."], "structure": {"cell": {"a": 4.669, "b": 7.257, "c": 15.338}, "sites": [["Li", "8l", 0, 0.3096, 0.3259], ["Gd", "2a", 0, 0, 0], ["Gd", "4j", 0.5, 0, 0.3728], ["Pb", "4h", 0, 0.2055, 0.5], ["Pb", "4i", 0, 0, 0.2144]], "relaxed_in": "r²SCAN", "starting_structure": "a guess, made by putting other elements into another crystal's structure, and relaxing or resizing it with learned potentials"}, "values": {"plasma_frequency_eV": 2.47, "rms_fermi_velocity_1e5_m_per_s": 5.01, "resistivity_times_mean_free_path_1e-16_ohm_m2": 42.1, "lowest_plasma_frequency_eV": 1.84, "highest_plasma_frequency_eV": 3.24, "resistivity_times_mean_free_path_along_best_axis_1e-16_ohm_m2": 24.5, "resistivity_times_mean_free_path_along_worst_axis_1e-16_ohm_m2": 72.0}, "ground_state": {"method": "r²SCAN", "program": "dft", "energy_above_hull_meV_per_atom": 0, "magnetic_order": "antiferromagnetic"}, "notes_on_the_results": {"notes": ["The plasma frequency is 3.24 eV along a, 2.10 along c and 1.84 along b, with a root mean square of 2.47. On their own k-mesh, these sums have 0.22 states per eV and atom at the Fermi level.", "The resistivity times λ is 24.5 × 10⁻¹⁶ Ω m² along a, 60.3 along c and 72.0 along b, with a harmonic mean of 42.1."]}, "run_times": {"this_property": ["r²SCAN single point with band energies, 10 runs (22 atoms, 216 k-points, spin-polarised): from 37 s (bands at 88 k-points) to 11 min (bands at 650 k-points) on 16 vCPUs, summing to 36 min.", "BoltzTraP2, band interpolation and Boltzmann transport, 5 runs (22 atoms): from 3 s (16 bands, 42 irreducible k-points) to 10 s (18 bands, 1,300 irreducible k-points) on 4 vCPUs (AMD EPYC), summing to 25 s.", "Together these used 9.7 vCPU-hours."]}}